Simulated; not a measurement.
{"title": "Ordered monolayers of R–CH=CH₂ (R = 11-aminoundecyl) on Si(111), with one H on each top Si atom", "method": "Plane-wave PAW DFT in VASP 6.6.1, at 0 K with no vibrations. rev-vdW-DF2 relaxed the structures, and r²SCAN+rVV10, optB88-vdW and BEEF-vdW are single points on those. The three vdW-DFs use VASP's recommended PAW datasets at 500 eV, and r²SCAN+rVV10 harder ones at 600 eV. The single points have real-space projectors, a dipole correction and on a metal a finer mesh of k-points than the relaxations. Smearing is Gaussian, of 0.15 eV on a metal and otherwise 0.03, and energies are extrapolated to none. At each density, rigid molecules with extended chains were packed from random starts, the learned potential PET-MAD-S with D3 relaxed and varied the best of those, and DFT relaxed the lowest few. The free molecule is the lowest of up to four conformers, with its chain extended.", "known_errors": "This kind of calculation missed our marks against measured monolayers, each of which was compared at its measured density, or else at the one with the lowest energy per molecule. For 33 layers the change of work function was off by 0.5 to 0.6 eV (69 to 87%, by the functional), mostly too negative, which is about as poor as guessing one value. Only 8 of those were measured from a clean face, and there rev-vdW-DF2 was off by 0.4 eV (56%). The tilts of 22 were off by 23° (109%), mostly too large. The thicknesses of 13 were off by 18%, and the densities of 18 by 19%, both mostly too small. The energies are unchecked. A second, harder search of 55 random layers found a packing over 0.1 eV lower for 3 of them, by up to 0.3 eV (16%). It moved their changes of work function, which depend strongly on the packing, by about 0.14 eV (12%) on average, and by up to 1.6 eV. Finer k-points moved 16 layers' energies by at most 0.02 eV (0.3% on average). The layer is a perfect crystal with at most three molecules in its cell, on a flat face. So small a cell can space the heads unevenly, which overstates a layer's crowding. A real layer has disordered chains, domains and pinholes, and may rebuild the face, as thiolates do on Cu, Ag and Au by binding adatoms. The search started from the stated form of the head, with acidic protons free to move, so another form may be lower. No barrier to forming the layer, or to its falling apart, was calculated. The energies leave out the entropy that a gas loses on binding, and any solvent, so they don't by themselves say which density forms. ", "face": {"name": "Si(111), with one H on each top Si atom", "made": "The slab was cut from the bulk crystal, with 3 bilayers and an H-capped back. The lowest bilayer and its H are held. It keeps the lattice constants of r²SCAN+rVV10, and was relaxed again in each layer's own cell."}, "molecule": {"formula": "C₁₃H₂₇N", "smiles": "C=CCCCCCCCCCCCN", "R": "11-aminoundecyl"}, "equation": "Si–H* + R–CH=CH₂ → Si–CH₂CH₂R*", "notation": "* marks what is on the face, and a negative energy is downhill from the clean face and the gas. A tilt is from the face's normal, and the thickness runs from the clean face's highest atom to each molecule's highest, both other than H, and is averaged over the cell's molecules. The change of work function is that of the vacuum level over the face, against that under the slab. It leaves out band bending.", "layers": [{"molecules_per_nm²": 5.21, "area_per_molecule_Å²": 19.2, "molecules_in_the_cell": 2, "k_points": "2×5", "energy_of_the_equation_per_molecule_eV": {"rev-vdW-DF2": -2.38, "r²SCAN+rVV10": -2.52, "optB88-vdW": -2.82, "BEEF-vdW": -1.69}, "energy_per_area_in_rev-vdW-DF2_eV_per_nm²": -12.4, "change_of_work_function_eV": {"rev-vdW-DF2": -1.81, "r²SCAN+rVV10": -1.83, "optB88-vdW": -1.81, "BEEF-vdW": -1.78}, "tilt_of_each_tail_degrees": [31, 32], "thickness_Å": 15.7, "gauche_bonds_within_the_cell's_tails": 0, "each_molecule's_bonds_to_the_face_Å": ["C–Si 1.92", "C–Si 1.93"], "packings_relaxed_with_the_potential": 80, "DFT's_other_packings_above_it_eV_per_molecule": [0.02, 0.04]}, {"molecules_per_nm²": 3.91, "area_per_molecule_Å²": 25.6, "molecules_in_the_cell": 2, "k_points": "3×3", "energy_of_the_equation_per_molecule_eV": {"rev-vdW-DF2": -2.41, "r²SCAN+rVV10": -2.53, "optB88-vdW": -2.83, "BEEF-vdW": -1.77}, "energy_per_area_in_rev-vdW-DF2_eV_per_nm²": -9.4, "change_of_work_function_eV": {"rev-vdW-DF2": -1.52, "r²SCAN+rVV10": -1.52, "optB88-vdW": -1.52, "BEEF-vdW": -1.49}, "tilt_of_each_tail_degrees": [50, 50], "thickness_Å": 12.3, "gauche_bonds_within_the_cell's_tails": 0, "each_molecule's_bonds_to_the_face_Å": ["C–Si 1.92", "C–Si 1.92"], "packings_relaxed_with_the_potential": 80, "DFT's_other_packings_above_it_eV_per_molecule": [0.03, 0.04]}, {"molecules_per_nm²": 3.13, "area_per_molecule_Å²": 32.0, "molecules_in_the_cell": 2, "k_points": "2×3", "energy_of_the_equation_per_molecule_eV": {"rev-vdW-DF2": -2.3, "r²SCAN+rVV10": -2.38, "optB88-vdW": -2.69, "BEEF-vdW": -1.87}, "energy_per_area_in_rev-vdW-DF2_eV_per_nm²": -7.2, "change_of_work_function_eV": {"rev-vdW-DF2": -1.38, "r²SCAN+rVV10": -1.39, "optB88-vdW": -1.38, "BEEF-vdW": -1.35}, "tilt_of_each_tail_degrees": [58, 58], "thickness_Å": 10.9, "gauche_bonds_within_the_cell's_tails": 0, "each_molecule's_bonds_to_the_face_Å": ["C–Si 1.92", "C–Si 1.91"], "packings_relaxed_with_the_potential": 80, "DFT's_other_packings_above_it_eV_per_molecule": [0.02, 0.04]}], "between_the_densities": {"molecules_per_nm²_with_the_lowest_energy_per_molecule": {"rev-vdW-DF2": 3.91, "r²SCAN+rVV10": 3.91, "optB88-vdW": 3.91, "BEEF-vdW": 3.13}, "one_density_is_within_0.05_eV_of_the_lowest_in_every_method": false, "energy_of_each_added_molecule_eV": {"from 3.13 to 3.91 per nm²": {"rev-vdW-DF2": -2.9, "r²SCAN+rVV10": -3.1, "optB88-vdW": -3.4, "BEEF-vdW": -1.4}, "from 3.91 to 5.21 per nm²": {"rev-vdW-DF2": -2.3, "r²SCAN+rVV10": -2.5, "optB88-vdW": -2.8, "BEEF-vdW": -1.4}}, "note": "An added molecule's energy is a small difference between two layers, which magnifies their errors several times."}, "structure_of_one_layer": {"molecules_per_nm²": 3.91, "cell_Å": [[7.687, 0.0, 0.0], [3.844, 6.657, 0.0], [0.0, 0.0, 48.0]], "atoms_Å": ["Si 5.77 1.11 2.50 held", "H 5.77 1.11 1.00 held", "Si 3.84 0.00 3.28 held", "Si -0.01 0.01 5.64", "Si 9.61 5.55 6.46", "Si 5.78 5.55 8.73", "Si 3.87 4.44 9.50", "H 4.00 4.37 11.00", "Si 7.69 4.44 2.50 held", "H 7.69 4.44 1.00 held", "Si 5.77 3.33 3.28 held", "Si 1.92 3.34 5.64", "Si 7.69 2.22 6.46", "Si 3.85 2.22 8.73", "Si 1.95 1.11 9.50", "H 2.07 1.03 11.00", "Si 1.92 1.11 2.50 held", "H 1.92 1.11 1.00 held", "Si 0.00 0.00 3.28 held", "Si 3.86 -0.00 5.63", "Si 5.77 5.55 6.39", "Si 9.59 5.56 8.84", "Si 7.65 4.46 9.61", "Si 3.84 4.44 2.50 held", "H 3.84 4.44 1.00 held", "Si 1.92 3.33 3.28 held", "Si 5.78 3.33 5.63", "Si 3.85 2.22 6.39", "Si 7.67 2.23 8.84", "Si 5.73 1.13 9.61", "C 5.69 1.21 11.53", "C 6.76 0.29 12.12", "C 7.15 0.53 13.58", "C 8.45 -0.20 13.92", "C 8.97 0.03 15.34", "C 10.37 -0.56 15.55", "C 10.91 -0.33 16.96", "C 12.31 -0.89 17.18", "C 12.84 -0.67 18.59", "C 14.25 -1.23 18.81", "C 14.79 -1.01 20.22", "C 16.21 -1.55 20.39", "C 16.79 -1.34 21.78", "N 18.19 -1.80 21.82", "H 4.68 0.96 11.91", "H 5.87 2.26 11.82", "H 6.45 -0.76 12.00", "H 7.69 0.38 11.52", "H 7.28 1.61 13.76", "H 6.34 0.21 14.26", "H 9.23 0.12 13.20", "H 8.32 -1.29 13.75", "H 8.27 -0.40 16.07", "H 8.99 1.12 15.55", "H 10.35 -1.64 15.33", "H 11.06 -0.11 14.81", "H 10.91 0.76 17.18", "H 10.22 -0.78 17.70", "H 12.32 -1.97 16.95", "H 13.01 -0.43 16.45", "H 12.15 -1.11 19.33", "H 12.85 0.42 18.81", "H 14.94 -0.78 18.08", "H 14.25 -2.32 18.58", "H 14.12 -1.49 20.95", "H 14.77 0.07 20.45", "H 16.88 -1.07 19.65", "H 16.23 -2.64 20.16", "H 16.78 -0.26 22.02", "H 16.14 -1.84 22.53", "H 18.22 -2.80 21.57", "H 18.57 -1.73 22.77", "C 7.61 4.54 11.53", "C 8.68 3.62 12.12", "C 9.07 3.86 13.58", "C 10.38 3.13 13.92", "C 10.90 3.36 15.33", "C 12.29 2.77 15.55", "C 12.83 3.00 16.96", "C 14.23 2.44 17.18", "C 14.77 2.66 18.59", "C 16.17 2.10 18.81", "C 16.71 2.32 20.22", "C 18.13 1.77 20.39", "C 18.71 1.99 21.78", "N 20.10 1.51 21.82", "H 6.60 4.29 11.91", "H 7.79 5.59 11.82", "H 8.37 2.57 12.00", "H 9.61 3.71 11.52", "H 9.20 4.94 13.76", "H 8.26 3.54 14.26", "H 11.15 3.45 13.20", "H 10.25 2.04 13.74", "H 10.19 2.93 16.07", "H 10.92 4.45 15.55", "H 12.27 1.69 15.33", "H 12.99 3.21 14.81", "H 12.83 4.09 17.18", "H 12.14 2.55 17.70", "H 14.24 1.35 16.95", "H 14.93 2.89 16.45", "H 14.07 2.22 19.33", "H 14.77 3.75 18.81", "H 16.86 2.55 18.08", "H 16.17 1.01 18.58", "H 16.03 1.84 20.95", "H 16.70 3.40 20.45", "H 18.80 2.25 19.65", "H 18.15 0.69 20.16", "H 18.71 3.06 22.03", "H 18.05 1.50 22.53", "H 20.12 0.51 21.58", "H 20.48 1.58 22.77"]}, "run_times": ["rev-vdW-DF2 relaxation of a molecule in VASP, with the learned potential PET-MAD-S choosing the steps, 4 runs (41 atoms): 281 to 380 s each on 32 vCPUs (AMD EPYC, Intel Xeon).", "single points of a molecule in VASP, in rev-vdW-DF2, optB88-vdW, BEEF-vdW (41 atoms): 623 s on 32 vCPUs (Intel Xeon).", "single points of a molecule in VASP, in r²SCAN+rVV10 (41 atoms): 408 s on 32 vCPUs (AMD EPYC).", "search over packings with the learned potential PET-MAD-S and D3, 3 runs (106 to 122 atoms): 827 to 1,339 s each on 32 vCPUs (AMD EPYC).", "rev-vdW-DF2 relaxation in VASP, with the learned potential PET-MAD-S choosing the steps, 9 runs (106 to 122 atoms): 222 to 989 s each on 32 vCPUs (AMD EPYC, Intel Xeon).", "rev-vdW-DF2 relaxation in VASP, with the learned potential PET-MAD-S choosing the steps, 6 runs (24 to 40 atoms): 111 to 478 s each on 16 vCPUs (AMD EPYC).", "single points in VASP, in rev-vdW-DF2, optB88-vdW, BEEF-vdW, 3 runs (106 to 122 atoms): 341 to 476 s each on 32 vCPUs (AMD EPYC, Intel Xeon).", "single points in VASP, in r²SCAN+rVV10, 6 runs (24 to 122 atoms): 152 to 661 s each on 32 vCPUs (AMD EPYC, Intel Xeon).", "single points in VASP, in rev-vdW-DF2, with spin, 3 runs (106 to 122 atoms): 461 to 586 s each on 32 vCPUs (AMD EPYC).", "rev-vdW-DF2 relaxation in VASP, with ASE's BFGS choosing the steps (24 atoms): 834 s on 16 vCPUs (AMD EPYC).", "single points in VASP, in rev-vdW-DF2, optB88-vdW, BEEF-vdW, 3 runs (24 to 40 atoms): 429 to 613 s each on 16 vCPUs (AMD EPYC, Intel Xeon)."]}